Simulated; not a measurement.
{"material": "amorphous Si₅₁La₃₉Ti₁₀ oxide", "family": "silicate, aluminate and oxynitride glasses", "design": {"Al": 0, "Mg": 0, "Sr": 0, "La": 39, "Y": 0, "Sc": 0, "Ta": 0, "Ti": 10, "nitrogen": 0}, "nominal_atomic_percent": {"Si": 18.18, "La": 13.9, "Ti": 3.56, "O": 64.35}, "method": "One small cell of this glass, which a learned potential quenched from the melt. r²SCAN in the DFT code relaxed the atoms without spin, in a cell whose volume the potential had set, and HSE06 was run on the result. A gap lies between a cell's highest filled and lowest empty levels at Γ, so tail and defect states count. The formation energy is from the elements' crystals and O₂ and N₂ molecules, with no correction. The quench is many orders of magnitude faster than any real melt's, and the glass has no hydrogen or pores, so a deposited film may be denser or lighter. This composition may crystallise or unmix when it is really melted.", "check_against_measurements": "None of these values has been checked against measurements.", "atoms_in_the_cell": {"La": 12, "O": 52, "Si": 14, "Ti": 3}, "shows_crystalline_order": false, "formation_energy_ev_per_atom": -3.315, "r2scan_gap_ev": 4.055, "hse06_gap_ev": 5.378, "relaxation": {"converged": true, "steps": 10, "energy_change_ev": -0.193, "largest_force_left_ev_per_angstrom": 0.03}, "structure_from_the_learned_potential": {"cubic_cell_side_angstrom": 10.598, "positions_angstrom": {"La": [[6.148, 0.679, 3.922], [7.744, 0.677, 8.179], [8.265, 6.126, 6.177], [10.213, 5.289, 9.735], [0.907, 1.994, 7.685], [5.844, 4.618, 3.067], [4.958, 8.8, 0.439], [9.793, 1.959, 0.885], [2.18, 10.218, 2.84], [8.316, 8.172, 2.095], [1.856, 6.569, 2.598], [4.164, 0.453, 7.695]], "O": [[3.931, 6.512, 8.486], [7.1, 7.972, 10.585], [6.167, 10.185, 6.432], [0.33, 9.853, 8.858], [3.802, 5.047, 1.787], [9.281, 10.157, 4.377], [6.914, 4.317, 5.719], [9.014, 7.656, 4.446], [2.738, 1.495, 9.25], [5.606, 8.775, 4.435], [8.134, 9.118, 8.452], [4.144, 8.51, 6.628], [6.076, 2.112, 7.132], [5.664, 0.337, 9.63], [1.556, 8.549, 1.068], [3.702, 8.335, 2.692], [1.792, 7.828, 7.674], [4.897, 3.043, 4.927], [2.377, 3.062, 3.957], [10.306, 2.878, 9.417], [9.099, 4.214, 1.06], [3.945, 4.273, 9.817], [9.6, 10.033, 1.215], [1.596, 6.097, 4.896], [10.322, 5.728, 7.315], [0.109, 4.161, 3.109], [3.676, 9.033, 9.094], [7.795, 1.562, 10.505], [0.164, 1.676, 4.047], [6.069, 7.279, 2.316], [3.808, 0.442, 1.001], [6.446, 10.261, 1.776], [2.557, 2.822, 0.93], [9.457, 1.277, 6.422], [8.138, 5.208, 3.344], [1.853, 10.404, 6.901], [10.079, 6.443, 2.005], [1.255, 0.621, 0.707], [8.243, 6.37, 8.739], [0.536, 3.671, 5.741], [10.365, 8.794, 6.4], [9.674, 7.838, 10.277], [2.225, 4.601, 7.825], [4.792, 4.392, 7.285], [3.752, 0.81, 4.276], [6.555, 7.456, 6.578], [1.668, 5.256, 0.357], [4.592, 6.254, 4.212], [0.832, 8.704, 3.889], [2.982, 2.197, 6.443], [8.108, 1.828, 4.094], [5.894, 2.351, 2.052]], "Si": [[3.431, 2.262, 4.922], [4.961, 7.602, 3.458], [0.919, 9.234, 7.463], [9.351, 1.135, 4.815], [5.737, 3.471, 6.362], [0.779, 3.2, 4.225], [3.008, 4.355, 0.571], [10.096, 8.781, 4.797], [3.399, 7.93, 7.975], [8.22, 7.841, 9.405], [5.704, 8.671, 6.089], [3.733, 4.907, 8.356], [9.429, 5.023, 2.428], [2.672, 1.341, 0.243]], "Ti": [[1.197, 5.348, 6.421], [6.184, 1.138, 0.676], [0.253, 9.322, 0.114]]}}, "structure_relaxed_by_dft": {"cubic_cell_side_angstrom": 10.598, "positions_angstrom": {"La": [[6.146, 0.72, 3.9], [7.728, 0.659, 8.165], [8.223, 6.144, 6.221], [10.311, 5.333, 9.681], [0.901, 1.945, 7.7], [5.859, 4.657, 3.082], [4.992, 8.813, 0.423], [9.818, 2.033, 0.907], [2.119, 10.237, 2.839], [8.376, 8.106, 2.111], [1.955, 6.56, 2.647], [4.167, 0.486, 7.692]], "O": [[3.951, 6.547, 8.485], [7.122, 7.909, 0.023], [6.161, 10.186, 6.458], [0.323, 9.911, 8.871], [3.874, 5.049, 1.756], [9.223, 10.087, 4.428], [6.843, 4.372, 5.605], [9.027, 7.591, 4.5], [2.749, 1.477, 9.255], [5.585, 8.804, 4.455], [8.114, 9.12, 8.5], [4.111, 8.564, 6.649], [6.062, 2.145, 7.044], [5.674, 0.39, 9.631], [1.53, 8.543, 1.084], [3.743, 8.418, 2.634], [1.777, 7.864, 7.753], [4.837, 3.083, 4.867], [2.316, 3.034, 3.925], [10.37, 2.897, 9.45], [9.136, 4.304, 0.958], [3.964, 4.284, 9.789], [9.668, 10.03, 1.279], [1.468, 6.026, 4.87], [10.32, 5.683, 7.239], [10.584, 3.964, 3.049], [3.686, 9.069, 9.116], [7.852, 1.512, 10.5], [0.181, 1.543, 4.068], [6.098, 7.303, 2.372], [3.812, 0.431, 1.019], [6.51, 10.279, 1.763], [2.636, 2.822, 0.923], [9.489, 1.212, 6.456], [8.124, 5.257, 3.233], [1.844, 10.414, 6.882], [10.197, 6.415, 2.093], [1.259, 0.656, 0.71], [8.287, 6.38, 8.722], [0.442, 3.569, 5.711], [10.342, 8.774, 6.463], [9.689, 7.84, 10.301], [2.202, 4.671, 7.849], [4.771, 4.422, 7.247], [3.729, 0.815, 4.285], [6.488, 7.451, 6.602], [1.717, 5.259, 0.395], [4.441, 6.321, 4.143], [0.835, 8.711, 3.964], [2.951, 2.239, 6.423], [8.132, 1.812, 4.161], [5.952, 2.347, 2.037]], "Si": [[3.393, 2.268, 4.9], [4.947, 7.656, 3.451], [0.911, 9.26, 7.487], [9.352, 1.06, 4.856], [5.701, 3.509, 6.293], [0.715, 3.098, 4.196], [3.052, 4.359, 0.559], [10.09, 8.735, 4.858], [3.386, 7.969, 7.997], [8.227, 7.828, 9.428], [5.674, 8.682, 6.107], [3.731, 4.942, 8.336], [9.446, 5.018, 2.378], [2.696, 1.333, 0.25]], "Ti": [[1.156, 5.219, 6.363], [6.251, 1.14, 0.668], [0.255, 9.334, 0.128]]}}, "run_times": ["a learned potential's quench at 7 K/ps in LAMMPS, 4 melts to a run, 4 runs (401 to 404 atoms): 3,723 to 3,997 s each on 4 vCPUs (AMD EPYC).", "a learned potential's quench of 6 small cells in LAMMPS (84 atoms): 286 s on 4 vCPUs (AMD EPYC).", "r²SCAN relaxation, 6 runs (79 to 84 atoms): 64 to 125 s each on 16 vCPUs (AMD EPYC).", "r²SCAN single point, 6 runs (79 to 84 atoms): 11 to 18 s each on 16 vCPUs (AMD EPYC, Intel Xeon).", "HSE06 single point, 6 runs (79 to 84 atoms): 21 to 38 s each on 16 vCPUs (AMD EPYC, Intel Xeon)."]}